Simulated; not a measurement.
{"series": "Core-level shifts of F in hafnon, HfSiO₄", "what_changes": "its site, its partner and the charge", "about": "These values are gathered from the members' own records, and the series may have further members that aren't given here. A pair of members is compared in the methods that have both. The methods disagree on it if two put it in opposite orders, each by more than any stated margin, and it's otherwise too close to tell if one is within that margin. Signs are counted likewise. A percentage is null where the mean size is within the margin. Agreement between methods doesn't show that they're right.", "quantities": [{"quantity": "its F 1s shift, against the line of F_O(+1) in the same crystal, in eV", "methods_and_checks": ["Each is a ΔSCF shift in VASP, with a whole core hole, on r²SCAN's structure in a cell of 180 sites, and is positive for a higher binding energy. A small v is a vacancy. This method missed its lab check: r²SCAN's shifts of hosts' atoms were a mean 56% off those measured for the same bonds at surfaces, at interfaces and in films, mostly too large at charged defects and too small at neutral ones, and its shifts of guests were 89% off. That of Si–H in silicon had the wrong sign, and no metal's line was checked."], "members": [{"member": "Al_Si–F_O(0)", "note": "The F has 1 Al at 1.76 Å and 2 Hf at 2.18 to 2.43 Å.", "r²SCAN": -1.15, "HSE06": -1.17, "PBEsol": -1.1}, {"member": "B_Si–F_O(0)", "note": "The F has 2 Hf at 2.08 to 2.21 Å, 1 B at 2.25 Å and 2 O at 2.39 to 2.45 Å.", "r²SCAN": -3.04, "HSE06": -3.06, "PBEsol": -2.89}, {"member": "F_O–H_i(0)", "note": "The F has 1 Si at 2.10 Å, 2 Hf at 2.17 to 2.25 Å and 6 O at 2.35 to 2.72 Å.", "r²SCAN": -3.09, "HSE06": -3.1, "PBEsol": -2.92}, {"member": "F_O–La_Hf(0)", "note": "The F has 1 Si at 1.65 Å, 1 La at 2.40 Å and 1 Hf at 2.43 Å.", "r²SCAN": -0.38, "HSE06": -0.36, "PBEsol": -0.35}, {"member": "F_O–N_O(0)", "note": "The F has 1 Si at 1.72 Å and 2 Hf at 2.20 to 2.60 Å.", "r²SCAN": -0.94, "HSE06": -0.96, "PBEsol": -0.91}, {"member": "F_O–P_Si(0)", "note": "The F has 2 Hf at 2.06 to 2.20 Å and 2 O at 2.38 to 2.46 Å.", "r²SCAN": -3.25, "HSE06": -3.26, "PBEsol": -3.1}, {"member": "F_O–Si_Hf(+1)", "note": "The F has 1 Si at 1.65 Å and 1 Hf at 2.44 Å.", "r²SCAN": -0.9, "HSE06": -0.91, "PBEsol": -0.86}, {"member": "F_O–Si_Hf(-1)", "note": "The F has 1 Si at 1.62 Å and 1 Hf at 2.36 Å.", "r²SCAN": -1.73, "HSE06": -1.72, "PBEsol": -1.6}, {"member": "F_O–Ti_Hf(+1)", "note": "The F has 1 Si at 1.66 Å and 1 Hf at 2.22 Å.", "r²SCAN": -0.26, "HSE06": -0.24, "PBEsol": -0.26}, {"member": "F_O–Y_Hf(0)", "note": "The F has 1 Si at 1.66 Å, 1 Y at 2.32 Å and 1 Hf at 2.47 Å.", "r²SCAN": -0.35, "HSE06": -0.35, "PBEsol": -0.33}, {"member": "F_O–v_Hf(-1)", "note": "The F has 1 Si at 1.62 Å and 1 Hf at 2.43 Å.", "r²SCAN": -1.79, "HSE06": -1.79, "PBEsol": -1.69}, {"member": "F_O–v_Hf(-3)", "note": "The F has 1 Si at 1.62 Å and 1 Hf at 2.40 Å.", "r²SCAN": -2.21, "HSE06": -2.21, "PBEsol": -2.1}, {"member": "F_O–v_O(+1)", "note": "The F has 1 Si at 1.79 Å and 2 Hf at 2.25 to 2.46 Å.", "r²SCAN": -1.16, "HSE06": -1.19, "PBEsol": -1.11}, {"member": "F_O–v_O(+3)", "note": "The F has 2 Hf at 2.09 to 2.20 Å and 2 O at 2.40 to 2.53 Å.", "r²SCAN": -2.63, "HSE06": -2.63, "PBEsol": -2.48}, {"member": "F_O–v_O(-1)", "note": "The F has 2 Hf at 2.06 to 2.21 Å, 1 O at 2.38 Å and 1 Si at 2.59 Å.", "r²SCAN": -3.6, "HSE06": -3.63, "PBEsol": -3.42}, {"member": "F_O–v_Si(-3)", "note": "The F has 2 Hf at 2.02 to 2.21 Å and 2 O at 2.38 to 2.58 Å.", "r²SCAN": -4.45, "HSE06": -4.48, "PBEsol": -4.25}], "agreement": {"margin": 0.1, "all methods": {"on_each_member's_sign": {"agree": 16, "disagree": 0}, "on_each_pair's_order": {"agree": 113, "disagree": 0, "too_close_to_tell": 7}}, "HSE06 against r²SCAN": {"on_each_member's_sign": {"agree": 16, "disagree": 0}, "on_each_pair's_order": {"agree": 114, "disagree": 0, "too_close_to_tell": 6}, "mean_difference": -0.00813, "mean_absolute_difference_as_percent_of_the_mean_size": 0.7, "mean_absolute_difference_in_changes_between_members_as_percent_of_their_mean_size": 1.3}, "PBEsol against r²SCAN": {"on_each_member's_sign": {"agree": 16, "disagree": 0}, "on_each_pair's_order": {"agree": 113, "disagree": 0, "too_close_to_tell": 7}, "mean_difference": 0.0975, "mean_absolute_difference_as_percent_of_the_mean_size": 5.0, "mean_absolute_difference_in_changes_between_members_as_percent_of_their_mean_size": 5.1}}}]}